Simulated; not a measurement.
{"formula": "YTiTaO6", "space_group": "P2_1/c", "property": "infrared spectrum", "method": {"name": "r²SCAN, from the harmonic vibrations at Γ and the Born charges", "program": "dft", "known_error": "In our tests of r²SCAN on 200 measured infrared and Raman lines of 41 crystals, half of the frequencies were within 1.6% and nine in ten within 7%, soft ones worst, but no intensity was compared with a measurement."}, "notes": ["By symmetry, the optical modes are 27Ag + 27Bg, seen in Raman spectra alone; and 26Au + 25Bu, seen in infrared spectra alone.", "Only a few kinds of bond are examined in naming a mode's motion, so it may also stretch others.", "The lines are at their harmonic, transverse frequencies. Stability away from Γ wasn't calculated. Intensities are areas, averaged over directions and for a mole of the formula as it's written. A relative one has the largest as 100, and is null where symmetry forbids the line. Brackets give the direction of the field that is absorbed. Only the main shares of the kinetic energy are given.", "The values leave out spin–orbit coupling.", "The remaining notes are on the crystal's structure and ground state.", "In a wide-gap oxide of Ti, V, Nb, Ta, Mo or W, the gap in r²SCAN is typically 0 to 15% below the measured edge of absorption, by our tests."], "caution": "Some of these results are doubtful; see the notes after them.", "structure": {"cell": {"a": 5.186, "b": 14.627, "c": 5.573, "beta": 90.4}, "sites": [["Y", "4e", 0.2463, 0.0002, 0.2328], ["Ti", "4e", 0.1831, 0.6646, 0.187], ["Ta", "4e", 0.3217, 0.1691, 0.6776], ["O", "4e", 0.034, 0.0926, 0.5598], ["O", "4e", 0.0838, 0.5871, 0.41], ["O", "4e", 0.1483, 0.2396, 0.3662], ["O", "4e", 0.3566, 0.7419, 0.861], ["O", "4e", 0.4159, 0.0852, 0.9089], ["O", "4e", 0.4656, 0.5932, 0.0661]], "relaxed_in": "r²SCAN", "starting_structure": "a guess, made by putting other elements into another crystal's structure, and relaxing or resizing it with learned potentials"}, "values": {"infrared_active_lines": 51, "strongest_line_cm-1": 529, "its_intensity_km_per_mol": 1107, "total_intensity_km_per_mol": 11634, "highest_polar_longitudinal_frequency_cm-1": 860, "lines": [{"frequency_cm-1": 71, "symmetry": "Ag", "relative_intensity": null, "raman_active": true, "kinetic_energy": "Ta 68%, O 22%"}, {"frequency_cm-1": 76, "symmetry": "Ag", "relative_intensity": null, "raman_active": true, "kinetic_energy": "Ta 60%, O 23%, Ti 16%"}, {"frequency_cm-1": 78, "symmetry": "Au (∥ b)", "relative_intensity": 0, "raman_active": false, "kinetic_energy": "Y 41%, Ta 31%, O 18%"}, {"frequency_cm-1": 94, "symmetry": "Au (∥ b)", "relative_intensity": 0, "raman_active": false, "kinetic_energy": "Y 50%, O 22%, Ta 20%"}, {"frequency_cm-1": 114, "symmetry": "Bg", "relative_intensity": null, "raman_active": true, "kinetic_energy": "Ta 78%"}, {"frequency_cm-1": 129, "symmetry": "Bu (⊥ b)", "relative_intensity": 0, "raman_active": false, "kinetic_energy": "Y 42%, Ta 33%, O 18%"}, {"frequency_cm-1": 132, "symmetry": "Bg", "relative_intensity": null, "raman_active": true, "kinetic_energy": "Ta 71%"}, {"frequency_cm-1": 133, "symmetry": "Bu (⊥ b)", "relative_intensity": 1, "raman_active": false, "kinetic_energy": "Ta 69%"}, {"frequency_cm-1": 134, "symmetry": "Ag", "relative_intensity": null, "raman_active": true, "kinetic_energy": "Ta 59%, Y 23%"}, {"frequency_cm-1": 142, "symmetry": "Bg", "relative_intensity": null, "raman_active": true, "kinetic_energy": "Ta 51%, Y 23%, O 22%"}, {"frequency_cm-1": 148, "symmetry": "Bu (⊥ b)", "relative_intensity": 4, "raman_active": false, "kinetic_energy": "Y 44%, O 34%"}, {"frequency_cm-1": 152, "symmetry": "Ag", "relative_intensity": null, "raman_active": true, "kinetic_energy": "Y 42%, O 26%, Ti 24%"}, {"frequency_cm-1": 154, "symmetry": "Bg", "relative_intensity": null, "raman_active": true, "kinetic_energy": "Y 82%"}, {"frequency_cm-1": 159, "symmetry": "Au (∥ b)", "relative_intensity": 32, "raman_active": false, "kinetic_energy": "Y 41%, O 41%, Ta 17%"}, {"frequency_cm-1": 161, "symmetry": "Ag", "relative_intensity": null, "raman_active": true, "kinetic_energy": "Y 67%, Ta 21%"}, {"frequency_cm-1": 166, "symmetry": "Bg", "relative_intensity": null, "raman_active": true, "kinetic_energy": "Y 44%, O 25%, Ti 25%"}, {"frequency_cm-1": 167, "symmetry": "Bu (⊥ b)", "relative_intensity": 4, "raman_active": false, "kinetic_energy": "Y 49%, O 34%, Ti 16%"}, {"frequency_cm-1": 171, "symmetry": "Au (∥ b)", "relative_intensity": 0, "raman_active": false, "kinetic_energy": "Ta 54%, Y 33%"}, {"frequency_cm-1": 178, "symmetry": "Au (∥ b)", "relative_intensity": 28, "raman_active": false, "kinetic_energy": "Ta 36%, Y 36%, O 26%"}, {"frequency_cm-1": 178, "symmetry": "Ag", "relative_intensity": null, "raman_active": true, "kinetic_energy": "Y 57%, O 37%"}, {"frequency_cm-1": 189, "symmetry": "Bu (⊥ b)", "relative_intensity": 4, "raman_active": false, "kinetic_energy": "O 58%, Ta 19%"}, {"frequency_cm-1": 191, "symmetry": "Bg", "relative_intensity": null, "raman_active": true, "kinetic_energy": "Y 48%, Ta 25%, O 19%"}, {"frequency_cm-1": 192, "symmetry": "Au (∥ b)", "relative_intensity": 4, "raman_active": false, "kinetic_energy": "Ta 44%, O 32%, Ti 19%"}, {"frequency_cm-1": 194, "symmetry": "Ag", "relative_intensity": null, "raman_active": true, "kinetic_energy": "O 60%, Y 21%"}, {"frequency_cm-1": 207, "symmetry": "Bu (⊥ b)", "relative_intensity": 2, "raman_active": false, "kinetic_energy": "O 69%, Ti 21%"}, {"frequency_cm-1": 216, "symmetry": "Au (∥ b)", "relative_intensity": 12, "raman_active": false, "kinetic_energy": "O 49%, Y 25%, Ti 20%"}, {"frequency_cm-1": 216, "symmetry": "Ag", "relative_intensity": null, "raman_active": true, "kinetic_energy": "O 75%"}, {"frequency_cm-1": 218, "symmetry": "Bu (⊥ b)", "relative_intensity": 4, "raman_active": false, "kinetic_energy": "O 67%, Y 19%"}, {"frequency_cm-1": 221, "symmetry": "Bg", "relative_intensity": null, "raman_active": true, "kinetic_energy": "O 47%, Ti 37%"}, {"frequency_cm-1": 228, "symmetry": "Ag", "relative_intensity": null, "raman_active": true, "kinetic_energy": "O 37%, Y 37%, Ti 21%"}, {"frequency_cm-1": 234, "symmetry": "Bg", "relative_intensity": null, "raman_active": true, "kinetic_energy": "Y 33%, O 27%, Ta 20%"}, {"frequency_cm-1": 236, "symmetry": "Au (∥ b)", "relative_intensity": 7, "raman_active": false, "kinetic_energy": "O 67%, Ti 16%"}, {"frequency_cm-1": 244, "symmetry": "Bu (⊥ b)", "relative_intensity": 26, "raman_active": false, "kinetic_energy": "O 72%"}, {"frequency_cm-1": 254, "symmetry": "Bg", "relative_intensity": null, "raman_active": true, "kinetic_energy": "O 88%"}, {"frequency_cm-1": 255, "symmetry": "Ag", "relative_intensity": null, "raman_active": true, "kinetic_energy": "O 79%"}, {"frequency_cm-1": 258, "symmetry": "Bg", "relative_intensity": null, "raman_active": true, "kinetic_energy": "O 71%"}, {"frequency_cm-1": 261, "symmetry": "Au (∥ b)", "relative_intensity": 1, "raman_active": false, "kinetic_energy": "O 90%"}, {"frequency_cm-1": 263, "symmetry": "Bu (⊥ b)", "relative_intensity": 79, "raman_active": false, "kinetic_energy": "O 70%, Y 16%"}, {"frequency_cm-1": 264, "symmetry": "Ag", "relative_intensity": null, "raman_active": true, "kinetic_energy": "O 74%"}, {"frequency_cm-1": 270, "symmetry": "Bu (⊥ b)", "relative_intensity": 38, "raman_active": false, "kinetic_energy": "O 78%, Ti 15%"}, {"frequency_cm-1": 276, "symmetry": "Au (∥ b)", "relative_intensity": 0, "raman_active": false, "kinetic_energy": "Ti 53%, O 34%"}, {"frequency_cm-1": 280, "symmetry": "Bg", "relative_intensity": null, "raman_active": true, "kinetic_energy": "O 85%"}, {"frequency_cm-1": 283, "symmetry": "Ag", "relative_intensity": null, "raman_active": true, "kinetic_energy": "O 83%"}, {"frequency_cm-1": 289, "symmetry": "Au (∥ b)", "relative_intensity": 16, "raman_active": false, "kinetic_energy": "O 82%"}, {"frequency_cm-1": 292, "symmetry": "Bg", "relative_intensity": null, "raman_active": true, "kinetic_energy": "O 52%, Ti 40%"}, {"frequency_cm-1": 293, "symmetry": "Ag", "relative_intensity": null, "raman_active": true, "kinetic_energy": "O 82%"}, {"frequency_cm-1": 301, "symmetry": "Bu (⊥ b)", "relative_intensity": 15, "raman_active": false, "kinetic_energy": "O 88%"}, {"frequency_cm-1": 310, "symmetry": "Bu (⊥ b)", "relative_intensity": 25, "raman_active": false, "kinetic_energy": "O 59%, Ti 25%"}, {"frequency_cm-1": 318, "symmetry": "Ag", "relative_intensity": null, "raman_active": true, "kinetic_energy": "Ti 44%, O 41%"}, {"frequency_cm-1": 322, "symmetry": "Au (∥ b)", "relative_intensity": 2, "raman_active": false, "kinetic_energy": "O 94%"}, {"frequency_cm-1": 322, "symmetry": "Bg", "relative_intensity": null, "raman_active": true, "kinetic_energy": "O 65%, Ti 27%"}, {"frequency_cm-1": 328, "symmetry": "Au (∥ b)", "relative_intensity": 0, "raman_active": false, "kinetic_energy": "O 49%, Ti 44%"}, {"frequency_cm-1": 332, "symmetry": "Bu (⊥ b)", "relative_intensity": 49, "raman_active": false, "kinetic_energy": "O 79%, Ti 17%"}, {"frequency_cm-1": 334, "symmetry": "Ag", "relative_intensity": null, "raman_active": true, "kinetic_energy": "O 81%"}, {"frequency_cm-1": 346, "symmetry": "Bg", "relative_intensity": null, "raman_active": true, "kinetic_energy": "O 73%, Ti 25%"}, {"frequency_cm-1": 356, "symmetry": "Au (∥ b)", "relative_intensity": 0, "raman_active": false, "kinetic_energy": "O 60%, Ti 32%"}, {"frequency_cm-1": 358, "symmetry": "Bu (⊥ b)", "relative_intensity": 76, "raman_active": false, "kinetic_energy": "O 58%, Y 20%, Ti 18%"}, {"frequency_cm-1": 361, "symmetry": "Ag", "relative_intensity": null, "raman_active": true, "kinetic_energy": "O 78%, Ti 17%"}, {"frequency_cm-1": 374, "symmetry": "Au (∥ b)", "relative_intensity": 29, "raman_active": false, "kinetic_energy": "O 93%"}, {"frequency_cm-1": 380, "symmetry": "Bg", "relative_intensity": null, "raman_active": true, "kinetic_energy": "O 78%"}, {"frequency_cm-1": 394, "symmetry": "Bu (⊥ b)", "relative_intensity": 47, "raman_active": false, "kinetic_energy": "O 83%"}, {"frequency_cm-1": 394, "symmetry": "Bg", "relative_intensity": null, "raman_active": true, "kinetic_energy": "O 97%"}, {"frequency_cm-1": 408, "symmetry": "Ag", "relative_intensity": null, "raman_active": true, "kinetic_energy": "O 86%"}, {"frequency_cm-1": 414, "symmetry": "Bu (⊥ b)", "relative_intensity": 57, "raman_active": false, "kinetic_energy": "O 53%, Ti 40%"}, {"frequency_cm-1": 416, "symmetry": "Ag", "relative_intensity": null, "raman_active": true, "kinetic_energy": "O 77%, Ti 19%"}, {"frequency_cm-1": 416, "symmetry": "Bg", "relative_intensity": null, "raman_active": true, "kinetic_energy": "O 94%"}, {"frequency_cm-1": 423, "symmetry": "Au (∥ b)", "relative_intensity": 0, "raman_active": false, "kinetic_energy": "O 95%"}, {"frequency_cm-1": 443, "symmetry": "Ag", "relative_intensity": null, "raman_active": true, "kinetic_energy": "O 77%, Ti 18%"}, {"frequency_cm-1": 452, "symmetry": "Au (∥ b)", "relative_intensity": 6, "raman_active": false, "kinetic_energy": "O 96%"}, {"frequency_cm-1": 453, "symmetry": "Bu (⊥ b)", "relative_intensity": 25, "raman_active": false, "kinetic_energy": "O 88%"}, {"frequency_cm-1": 454, "symmetry": "Bg", "relative_intensity": null, "raman_active": true, "kinetic_energy": "O 99%"}, {"frequency_cm-1": 462, "symmetry": "Au (∥ b)", "relative_intensity": 37, "raman_active": false, "kinetic_energy": "O 84%"}, {"frequency_cm-1": 467, "symmetry": "Ag", "relative_intensity": null, "raman_active": true, "kinetic_energy": "O 94%"}, {"frequency_cm-1": 470, "symmetry": "Bg", "relative_intensity": null, "raman_active": true, "kinetic_energy": "O 91%"}, {"frequency_cm-1": 478, "symmetry": "Bg", "relative_intensity": null, "raman_active": true, "kinetic_energy": "O 94%"}, {"frequency_cm-1": 488, "symmetry": "Au (∥ b)", "relative_intensity": 16, "raman_active": false, "kinetic_energy": "O 93%"}, {"frequency_cm-1": 494, "symmetry": "Bu (⊥ b)", "relative_intensity": 7, "raman_active": false, "kinetic_energy": "O 93%"}, {"frequency_cm-1": 503, "symmetry": "Ag", "relative_intensity": null, "raman_active": true, "kinetic_energy": "O 99%", "motion": "stretches Ta–O"}, {"frequency_cm-1": 513, "symmetry": "Bu (⊥ b)", "relative_intensity": 10, "raman_active": false, "kinetic_energy": "O 99%", "motion": "stretches Ta–O"}, {"frequency_cm-1": 516, "symmetry": "Au (∥ b)", "relative_intensity": 46, "raman_active": false, "kinetic_energy": "O 87%"}, {"frequency_cm-1": 526, "symmetry": "Bg", "relative_intensity": null, "raman_active": true, "kinetic_energy": "O 96%", "motion": "stretches Ta–O"}, {"frequency_cm-1": 529, "symmetry": "Bu (⊥ b)", "relative_intensity": 100, "raman_active": false, "kinetic_energy": "O 91%", "motion": "stretches Ta–O"}, {"frequency_cm-1": 537, "symmetry": "Ag", "relative_intensity": null, "raman_active": true, "kinetic_energy": "O 93%", "motion": "stretches Ta–O"}, {"frequency_cm-1": 543, "symmetry": "Au (∥ b)", "relative_intensity": 22, "raman_active": false, "kinetic_energy": "O 94%", "motion": "stretches Ta–O"}, {"frequency_cm-1": 596, "symmetry": "Bg", "relative_intensity": null, "raman_active": true, "kinetic_energy": "O 89%", "motion": "stretches Ti–O"}, {"frequency_cm-1": 606, "symmetry": "Au (∥ b)", "relative_intensity": 3, "raman_active": false, "kinetic_energy": "O 95%", "motion": "stretches Ta–O"}, {"frequency_cm-1": 613, "symmetry": "Bu (⊥ b)", "relative_intensity": 6, "raman_active": false, "kinetic_energy": "O 94%", "motion": "stretches Ti–O"}, {"frequency_cm-1": 621, "symmetry": "Bg", "relative_intensity": null, "raman_active": true, "kinetic_energy": "O 92%", "motion": "stretches Ta–O and Ti–O"}, {"frequency_cm-1": 623, "symmetry": "Ag", "relative_intensity": null, "raman_active": true, "kinetic_energy": "O 94%", "motion": "stretches Ti–O"}, {"frequency_cm-1": 656, "symmetry": "Bu (⊥ b)", "relative_intensity": 23, "raman_active": false, "kinetic_energy": "O 97%", "motion": "stretches Ta–O"}, {"frequency_cm-1": 659, "symmetry": "Au (∥ b)", "relative_intensity": 35, "raman_active": false, "kinetic_energy": "O 85%", "motion": "stretches Ti–O"}, {"frequency_cm-1": 669, "symmetry": "Ag", "relative_intensity": null, "raman_active": true, "kinetic_energy": "O 95%", "motion": "stretches Ta–O"}, {"frequency_cm-1": 672, "symmetry": "Bu (⊥ b)", "relative_intensity": 32, "raman_active": false, "kinetic_energy": "O 85%", "motion": "stretches Ta–O and Ti–O"}, {"frequency_cm-1": 673, "symmetry": "Bg", "relative_intensity": null, "raman_active": true, "kinetic_energy": "O 93%", "motion": "stretches Ta–O"}, {"frequency_cm-1": 683, "symmetry": "Au (∥ b)", "relative_intensity": 81, "raman_active": false, "kinetic_energy": "O 91%", "motion": "stretches Ta–O"}, {"frequency_cm-1": 686, "symmetry": "Ag", "relative_intensity": null, "raman_active": true, "kinetic_energy": "O 87%", "motion": "stretches Ta–O and Ti–O"}, {"frequency_cm-1": 757, "symmetry": "Au (∥ b)", "relative_intensity": 1, "raman_active": false, "kinetic_energy": "O 94%", "motion": "stretches Ti–O"}, {"frequency_cm-1": 775, "symmetry": "Bg", "relative_intensity": null, "raman_active": true, "kinetic_energy": "O 94%", "motion": "stretches Ti–O"}, {"frequency_cm-1": 791, "symmetry": "Bu (⊥ b)", "relative_intensity": 29, "raman_active": false, "kinetic_energy": "O 96%", "motion": "stretches Ti–O and Ta–O"}, {"frequency_cm-1": 803, "symmetry": "Ag", "relative_intensity": null, "raman_active": true, "kinetic_energy": "O 95%", "motion": "stretches Ti–O and Ta–O"}, {"frequency_cm-1": 841, "symmetry": "Bu (⊥ b)", "relative_intensity": 4, "raman_active": false, "kinetic_energy": "O 86%", "motion": "stretches Ta–O and Ti–O"}, {"frequency_cm-1": 849, "symmetry": "Au (∥ b)", "relative_intensity": 0, "raman_active": false, "kinetic_energy": "O 96%", "motion": "stretches Ta–O"}, {"frequency_cm-1": 852, "symmetry": "Bg", "relative_intensity": null, "raman_active": true, "kinetic_energy": "O 93%", "motion": "stretches Ta–O"}, {"frequency_cm-1": 853, "symmetry": "Ag", "relative_intensity": null, "raman_active": true, "kinetic_energy": "O 88%", "motion": "stretches Ta–O"}, {"frequency_cm-1": 861, "symmetry": "Bg", "relative_intensity": null, "raman_active": true, "kinetic_energy": "O 85%", "motion": "stretches Ta–O and Ti–O"}]}, "ground_state": {"method": "r²SCAN", "program": "dft", "energy_above_hull_meV_per_atom": 0, "magnetic_order": "none"}, "notes_on_the_results": {"notes": ["The second strongest line, at 683 cm⁻¹, is 81% as strong as the strongest, so a small error could make them change places.", "The Born charges, as means over directions and each element's atoms, are 4.32 for Y, 4.93 for Ti, 6.18 for Ta and −2.57 for O. A line's dipole needn't follow from the mean Born charges, since their principal values run from −4.72 to −1.01 for O."]}, "run_times": {"this_property": ["r²SCAN DFPT Γ-point phonons, permittivity and Born charges with their ground state (36 atoms, 24 k-points, further k-points of its own for the field's response): 2.9 min on 16 vCPUs (Intel Xeon)."]}}